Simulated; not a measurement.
{"series": "Local modes of N_Se–v_Se(+1) across hosts", "what_changes": "the host", "about": "These values are gathered from the members' own records, and the series may have further members that aren't given here. A pair of members is compared in the methods that have both. The methods disagree on it if two put it in opposite orders, each by more than any stated margin, and it's otherwise too close to tell if one is within that margin. Signs are counted likewise. A percentage is null where the mean size is within the margin. Agreement between methods doesn't show that they're right.", "quantities": [{"quantity": "the harmonic wavenumber of the highest local vibrational mode of the defect's light atoms and their neighbours, in cm⁻¹", "methods_and_checks": ["Plane-wave PAW DFT in VASP, by finite displacements, in cells of 64 to 224 sites. Each method relaxes the defect itself, on one fixed lattice. A mode counts as local only outside the host's phonon bands, so a defect with none may still vibrate faster than one whose mode lies in a gap between them. Another method's value is for the mode that is highest in r²SCAN, though it may not be that method's own highest. It's r²SCAN's value times their ratio, which may be from a smaller cell or fewer k-points. A small v is a vacancy. For modes of heavier atoms, r²SCAN passed a check against 45 measured lines in semiconductors, with none in an oxide. It found no mode for one. Its harmonic values of the rest were 2.0% off on average and 9% at worst, and its changes between defects in one host were 8% off, with the right sign in 269 of the 270 that were over 3%. HSE06 was about 2% off, and PBEsol and RPBE 3 to 4% too low."], "members": [{"member": "bulk 2H-WSe₂", "note": "In r²SCAN it lies 130% above the host's phonon bands. The light atom with the largest share is N (96%), which is nearest to W at 1.94 Å and W at 1.94 Å.", "r²SCAN": 722.0, "HSE06": 731.0, "PBEsol": 707.0, "RPBE": 697.0}, {"member": "zinc-blende ZnSe", "note": "In r²SCAN it lies 145% above the host's phonon bands. The light atom with the largest share is N (91%), which is nearest to Zn at 1.91 Å and Zn at 1.96 Å. Its form may be metastable in r²SCAN.", "r²SCAN": 609.0, "HSE06": 614.0, "PBEsol": 591.0, "RPBE": 594.0}], "agreement": {"margin": 10.0, "all methods": {"on_each_member's_sign": {"agree": 2, "disagree": 0}, "on_each_pair's_order": {"agree": 1, "disagree": 0}}, "HSE06 against r²SCAN": {"on_each_member's_sign": {"agree": 2, "disagree": 0}, "on_each_pair's_order": {"agree": 1, "disagree": 0}, "mean_difference": 7.0, "mean_absolute_difference_as_percent_of_the_mean_size": 1.1, "mean_absolute_difference_in_changes_between_members_as_percent_of_their_mean_size": 3.5}, "PBEsol against r²SCAN": {"on_each_member's_sign": {"agree": 2, "disagree": 0}, "on_each_pair's_order": {"agree": 1, "disagree": 0}, "mean_difference": -16.5, "mean_absolute_difference_as_percent_of_the_mean_size": 2.5, "mean_absolute_difference_in_changes_between_members_as_percent_of_their_mean_size": 2.7}, "RPBE against r²SCAN": {"on_each_member's_sign": {"agree": 2, "disagree": 0}, "on_each_pair's_order": {"agree": 1, "disagree": 0}, "mean_difference": -20.0, "mean_absolute_difference_as_percent_of_the_mean_size": 3.0, "mean_absolute_difference_in_changes_between_members_as_percent_of_their_mean_size": 8.8}}}]}